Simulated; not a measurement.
{"formula": "BaAl2O4", "space_group": "P2_12_12_1", "property": "infrared spectrum", "method": {"name": "r²SCAN, from the harmonic vibrations at Γ and the Born charges", "program": "dft", "known_error": "In our tests of r²SCAN on 200 measured infrared and Raman lines of 41 crystals, half of the frequencies were within 1.6% and nine in ten within 7%, soft ones worst, but no intensity was compared with a measurement."}, "notes": ["By symmetry, the optical modes are 21A, seen in Raman spectra alone; and 20B1 + 20B2 + 20B3, seen in both Raman and infrared spectra.", "Only a few kinds of bond are examined in naming a mode's motion, so it may also stretch others.", "The lines are at their harmonic, transverse frequencies. Stability away from Γ wasn't calculated. Intensities are areas, averaged over directions and for a mole of the formula as it's written. A relative one has the largest as 100, and is null where symmetry forbids the line. Brackets give the direction of the field that is absorbed. Only the main shares of the kinetic energy are given.", "The remaining notes are on the crystal's structure and ground state.", "The gap in r²SCAN is typically 20 to 30% too narrow, by our tests."], "caution": "Some of these results are doubtful; see the notes after them.", "values": {"infrared_active_lines": 60, "strongest_line_cm-1": 839, "its_intensity_km_per_mol": 550, "total_intensity_km_per_mol": 4268, "highest_polar_longitudinal_frequency_cm-1": 955, "lines": [{"frequency_cm-1": 22, "symmetry": "B3 (∥ a)", "relative_intensity": 5, "raman_active": true, "kinetic_energy": "O 80%"}, {"frequency_cm-1": 48, "symmetry": "B1 (∥ c)", "relative_intensity": 3, "raman_active": true, "kinetic_energy": "O 51%, Ba 48%"}, {"frequency_cm-1": 62, "symmetry": "A", "relative_intensity": null, "raman_active": true, "kinetic_energy": "Ba 63%, O 27%"}, {"frequency_cm-1": 69, "symmetry": "A", "relative_intensity": null, "raman_active": true, "kinetic_energy": "Ba 80%, O 15%"}, {"frequency_cm-1": 72, "symmetry": "B2 (∥ b)", "relative_intensity": 0, "raman_active": true, "kinetic_energy": "Ba 76%, O 18%"}, {"frequency_cm-1": 75, "symmetry": "A", "relative_intensity": null, "raman_active": true, "kinetic_energy": "Ba 57%, O 37%"}, {"frequency_cm-1": 86, "symmetry": "B1 (∥ c)", "relative_intensity": 1, "raman_active": true, "kinetic_energy": "Ba 85%"}, {"frequency_cm-1": 86, "symmetry": "B2 (∥ b)", "relative_intensity": 0, "raman_active": true, "kinetic_energy": "Ba 52%, O 35%"}, {"frequency_cm-1": 89, "symmetry": "A", "relative_intensity": null, "raman_active": true, "kinetic_energy": "Ba 57%, O 31%"}, {"frequency_cm-1": 94, "symmetry": "B3 (∥ a)", "relative_intensity": 3, "raman_active": true, "kinetic_energy": "O 67%, Ba 19%"}, {"frequency_cm-1": 95, "symmetry": "B2 (∥ b)", "relative_intensity": 1, "raman_active": true, "kinetic_energy": "Ba 71%, O 21%"}, {"frequency_cm-1": 105, "symmetry": "B1 (∥ c)", "relative_intensity": 11, "raman_active": true, "kinetic_energy": "Ba 46%, O 40%"}, {"frequency_cm-1": 105, "symmetry": "B3 (∥ a)", "relative_intensity": 0, "raman_active": true, "kinetic_energy": "Ba 84%, O 16%"}, {"frequency_cm-1": 110, "symmetry": "A", "relative_intensity": null, "raman_active": true, "kinetic_energy": "O 61%, Ba 34%"}, {"frequency_cm-1": 114, "symmetry": "B2 (∥ b)", "relative_intensity": 26, "raman_active": true, "kinetic_energy": "Ba 45%, O 35%, Al 20%"}, {"frequency_cm-1": 116, "symmetry": "B1 (∥ c)", "relative_intensity": 1, "raman_active": true, "kinetic_energy": "O 47%, Ba 41%"}, {"frequency_cm-1": 132, "symmetry": "B3 (∥ a)", "relative_intensity": 0, "raman_active": true, "kinetic_energy": "Ba 91%"}, {"frequency_cm-1": 147, "symmetry": "A", "relative_intensity": null, "raman_active": true, "kinetic_energy": "O 62%, Al 31%"}, {"frequency_cm-1": 152, "symmetry": "B3 (∥ a)", "relative_intensity": 14, "raman_active": true, "kinetic_energy": "O 45%, Ba 32%, Al 23%"}, {"frequency_cm-1": 157, "symmetry": "B1 (∥ c)", "relative_intensity": 9, "raman_active": true, "kinetic_energy": "O 48%, Al 32%, Ba 20%"}, {"frequency_cm-1": 199, "symmetry": "B2 (∥ b)", "relative_intensity": 0, "raman_active": true, "kinetic_energy": "O 81%, Al 18%"}, {"frequency_cm-1": 202, "symmetry": "A", "relative_intensity": null, "raman_active": true, "kinetic_energy": "O 73%, Al 26%"}, {"frequency_cm-1": 209, "symmetry": "B3 (∥ a)", "relative_intensity": 1, "raman_active": true, "kinetic_energy": "O 80%, Al 18%"}, {"frequency_cm-1": 226, "symmetry": "B1 (∥ c)", "relative_intensity": 0, "raman_active": true, "kinetic_energy": "O 77%, Al 22%"}, {"frequency_cm-1": 235, "symmetry": "A", "relative_intensity": null, "raman_active": true, "kinetic_energy": "O 77%, Al 22%"}, {"frequency_cm-1": 239, "symmetry": "B2 (∥ b)", "relative_intensity": 0, "raman_active": true, "kinetic_energy": "O 74%, Al 25%"}, {"frequency_cm-1": 257, "symmetry": "B3 (∥ a)", "relative_intensity": 0, "raman_active": true, "kinetic_energy": "O 74%, Al 23%"}, {"frequency_cm-1": 265, "symmetry": "A", "relative_intensity": null, "raman_active": true, "kinetic_energy": "O 66%, Al 34%"}, {"frequency_cm-1": 267, "symmetry": "B2 (∥ b)", "relative_intensity": 0, "raman_active": true, "kinetic_energy": "O 80%, Al 20%"}, {"frequency_cm-1": 272, "symmetry": "B2 (∥ b)", "relative_intensity": 0, "raman_active": true, "kinetic_energy": "O 90%"}, {"frequency_cm-1": 279, "symmetry": "B1 (∥ c)", "relative_intensity": 0, "raman_active": true, "kinetic_energy": "O 67%, Al 30%"}, {"frequency_cm-1": 281, "symmetry": "B3 (∥ a)", "relative_intensity": 0, "raman_active": true, "kinetic_energy": "O 62%, Al 38%"}, {"frequency_cm-1": 290, "symmetry": "A", "relative_intensity": null, "raman_active": true, "kinetic_energy": "O 59%, Al 41%"}, {"frequency_cm-1": 307, "symmetry": "B3 (∥ a)", "relative_intensity": 0, "raman_active": true, "kinetic_energy": "Al 50%, O 49%"}, {"frequency_cm-1": 325, "symmetry": "B1 (∥ c)", "relative_intensity": 0, "raman_active": true, "kinetic_energy": "O 71%, Al 29%"}, {"frequency_cm-1": 328, "symmetry": "B2 (∥ b)", "relative_intensity": 1, "raman_active": true, "kinetic_energy": "O 73%, Al 27%"}, {"frequency_cm-1": 346, "symmetry": "B1 (∥ c)", "relative_intensity": 3, "raman_active": true, "kinetic_energy": "O 91%"}, {"frequency_cm-1": 364, "symmetry": "B1 (∥ c)", "relative_intensity": 0, "raman_active": true, "kinetic_energy": "O 89%"}, {"frequency_cm-1": 372, "symmetry": "B3 (∥ a)", "relative_intensity": 4, "raman_active": true, "kinetic_energy": "O 88%"}, {"frequency_cm-1": 372, "symmetry": "A", "relative_intensity": null, "raman_active": true, "kinetic_energy": "O 79%, Al 21%"}, {"frequency_cm-1": 377, "symmetry": "B2 (∥ b)", "relative_intensity": 0, "raman_active": true, "kinetic_energy": "O 83%, Al 17%"}, {"frequency_cm-1": 385, "symmetry": "A", "relative_intensity": null, "raman_active": true, "kinetic_energy": "O 70%, Al 30%"}, {"frequency_cm-1": 396, "symmetry": "B1 (∥ c)", "relative_intensity": 19, "raman_active": true, "kinetic_energy": "O 71%, Al 29%"}, {"frequency_cm-1": 403, "symmetry": "B2 (∥ b)", "relative_intensity": 68, "raman_active": true, "kinetic_energy": "O 63%, Al 36%"}, {"frequency_cm-1": 404, "symmetry": "B3 (∥ a)", "relative_intensity": 11, "raman_active": true, "kinetic_energy": "O 62%, Al 37%"}, {"frequency_cm-1": 414, "symmetry": "A", "relative_intensity": null, "raman_active": true, "kinetic_energy": "O 89%"}, {"frequency_cm-1": 422, "symmetry": "B1 (∥ c)", "relative_intensity": 26, "raman_active": true, "kinetic_energy": "Al 50%, O 50%"}, {"frequency_cm-1": 424, "symmetry": "B3 (∥ a)", "relative_intensity": 31, "raman_active": true, "kinetic_energy": "O 54%, Al 46%"}, {"frequency_cm-1": 428, "symmetry": "B2 (∥ b)", "relative_intensity": 3, "raman_active": true, "kinetic_energy": "O 63%, Al 37%"}, {"frequency_cm-1": 432, "symmetry": "A", "relative_intensity": null, "raman_active": true, "kinetic_energy": "O 61%, Al 39%"}, {"frequency_cm-1": 448, "symmetry": "B3 (∥ a)", "relative_intensity": 0, "raman_active": true, "kinetic_energy": "O 70%, Al 29%"}, {"frequency_cm-1": 456, "symmetry": "B3 (∥ a)", "relative_intensity": 0, "raman_active": true, "kinetic_energy": "O 77%, Al 23%"}, {"frequency_cm-1": 510, "symmetry": "A", "relative_intensity": null, "raman_active": true, "kinetic_energy": "O 56%, Al 44%"}, {"frequency_cm-1": 528, "symmetry": "B2 (∥ b)", "relative_intensity": 0, "raman_active": true, "kinetic_energy": "Al 57%, O 43%"}, {"frequency_cm-1": 568, "symmetry": "B1 (∥ c)", "relative_intensity": 0, "raman_active": true, "kinetic_energy": "Al 58%, O 42%"}, {"frequency_cm-1": 574, "symmetry": "A", "relative_intensity": null, "raman_active": true, "kinetic_energy": "Al 87%", "motion": "stretches Al–O"}, {"frequency_cm-1": 594, "symmetry": "B3 (∥ a)", "relative_intensity": 8, "raman_active": true, "kinetic_energy": "Al 82%, O 18%", "motion": "stretches Al–O"}, {"frequency_cm-1": 608, "symmetry": "B1 (∥ c)", "relative_intensity": 0, "raman_active": true, "kinetic_energy": "Al 54%, O 46%"}, {"frequency_cm-1": 634, "symmetry": "B3 (∥ a)", "relative_intensity": 57, "raman_active": true, "kinetic_energy": "Al 73%, O 27%", "motion": "stretches Al–O"}, {"frequency_cm-1": 636, "symmetry": "B1 (∥ c)", "relative_intensity": 54, "raman_active": true, "kinetic_energy": "Al 72%, O 28%", "motion": "stretches Al–O"}, {"frequency_cm-1": 637, "symmetry": "A", "relative_intensity": null, "raman_active": true, "kinetic_energy": "Al 73%, O 27%", "motion": "stretches Al–O"}, {"frequency_cm-1": 641, "symmetry": "B2 (∥ b)", "relative_intensity": 2, "raman_active": true, "kinetic_energy": "Al 75%, O 25%", "motion": "stretches Al–O"}, {"frequency_cm-1": 643, "symmetry": "B2 (∥ b)", "relative_intensity": 2, "raman_active": true, "kinetic_energy": "Al 72%, O 28%", "motion": "stretches Al–O"}, {"frequency_cm-1": 678, "symmetry": "B1 (∥ c)", "relative_intensity": 5, "raman_active": true, "kinetic_energy": "Al 68%, O 31%", "motion": "stretches Al–O"}, {"frequency_cm-1": 703, "symmetry": "B2 (∥ b)", "relative_intensity": 3, "raman_active": true, "kinetic_energy": "Al 60%, O 40%", "motion": "stretches Al–O"}, {"frequency_cm-1": 804, "symmetry": "B2 (∥ b)", "relative_intensity": 76, "raman_active": true, "kinetic_energy": "O 86%", "motion": "stretches Al–O"}, {"frequency_cm-1": 814, "symmetry": "A", "relative_intensity": null, "raman_active": true, "kinetic_energy": "O 72%, Al 28%", "motion": "stretches Al–O"}, {"frequency_cm-1": 815, "symmetry": "B3 (∥ a)", "relative_intensity": 57, "raman_active": true, "kinetic_energy": "O 72%, Al 28%", "motion": "stretches Al–O"}, {"frequency_cm-1": 822, "symmetry": "B1 (∥ c)", "relative_intensity": 21, "raman_active": true, "kinetic_energy": "O 74%, Al 26%", "motion": "stretches Al–O"}, {"frequency_cm-1": 837, "symmetry": "B2 (∥ b)", "relative_intensity": 2, "raman_active": true, "kinetic_energy": "O 73%, Al 27%", "motion": "stretches Al–O"}, {"frequency_cm-1": 839, "symmetry": "B1 (∥ c)", "relative_intensity": 100, "raman_active": true, "kinetic_energy": "O 73%, Al 27%", "motion": "stretches Al–O"}, {"frequency_cm-1": 843, "symmetry": "A", "relative_intensity": null, "raman_active": true, "kinetic_energy": "O 73%, Al 27%", "motion": "stretches Al–O"}, {"frequency_cm-1": 856, "symmetry": "A", "relative_intensity": null, "raman_active": true, "kinetic_energy": "O 72%, Al 28%", "motion": "stretches Al–O"}, {"frequency_cm-1": 857, "symmetry": "B3 (∥ a)", "relative_intensity": 68, "raman_active": true, "kinetic_energy": "O 72%, Al 28%", "motion": "stretches Al–O"}, {"frequency_cm-1": 863, "symmetry": "B1 (∥ c)", "relative_intensity": 3, "raman_active": true, "kinetic_energy": "O 83%, Al 17%", "motion": "stretches Al–O"}, {"frequency_cm-1": 883, "symmetry": "B2 (∥ b)", "relative_intensity": 20, "raman_active": true, "kinetic_energy": "O 76%, Al 24%", "motion": "stretches Al–O"}, {"frequency_cm-1": 886, "symmetry": "B3 (∥ a)", "relative_intensity": 0, "raman_active": true, "kinetic_energy": "O 75%, Al 25%", "motion": "stretches Al–O"}, {"frequency_cm-1": 898, "symmetry": "B2 (∥ b)", "relative_intensity": 51, "raman_active": true, "kinetic_energy": "O 87%", "motion": "stretches Al–O"}, {"frequency_cm-1": 916, "symmetry": "B1 (∥ c)", "relative_intensity": 0, "raman_active": true, "kinetic_energy": "O 84%, Al 16%", "motion": "stretches Al–O"}, {"frequency_cm-1": 930, "symmetry": "A", "relative_intensity": null, "raman_active": true, "kinetic_energy": "O 82%, Al 18%", "motion": "stretches Al–O"}, {"frequency_cm-1": 942, "symmetry": "B3 (∥ a)", "relative_intensity": 0, "raman_active": true, "kinetic_energy": "O 80%, Al 20%", "motion": "stretches Al–O"}]}, "structure": {"cell": {"a": 5.226, "b": 8.827, "c": 9.04}, "sites": [["Ba", "4a", 0.0042, 0.004, 0.2523], ["Al", "4a", 0.0122, 0.3086, 0.9183], ["Al", "4a", 0.0154, 0.6993, 0.9166], ["O", "4a", 0.0705, 0.5038, 0.9209], ["O", "4a", 0.1416, 0.7634, 0.7482], ["O", "4a", 0.1826, 0.7734, 0.069], ["O", "4a", 0.1855, 0.775, 0.429]], "relaxed_in": "r²SCAN", "starting_structure": "a guess, made by putting other elements into another crystal's structure, and relaxing or resizing it with learned potentials"}, "ground_state": {"method": "r²SCAN", "program": "dft", "energy_above_hull_meV_per_atom": 0, "magnetic_order": "none"}, "notes_on_the_results": {"notes": ["The Born charges, as means over directions and each element's atoms, are 2.64 for Ba, 2.50 for Al and −1.91 for O. A line's dipole needn't follow from the mean Born charges, since their principal values run from −2.51 to −1.47 for O.", "The polar mode at 22 cm⁻¹ is so soft that a small error in the forces would move it far.", "The lowest vibration at Γ, at 22 cm⁻¹, is too near zero to tell whether the crystal would distort.", "The remaining notes are on the crystal's structure and ground state.", "The crystal's relaxation began in space group P2_1 with 28 atoms in the primitive cell, and ended within 0.03 Å of the higher symmetry of space group P2_12_12_1."]}, "run_times": {"this_property": ["r²SCAN DFPT Γ-point phonons, permittivity and Born charges with their ground state (28 atoms, 24 k-points, further k-points of its own for the field's response): 51 s on 16 vCPUs (AMD EPYC)."]}}